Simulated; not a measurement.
{"series": "Adsorption of butyl compounds, BuX, on TiN(111), with a full layer of NH in the places of the next N", "what_changes": "the head group X", "about": "These values are gathered from the members' own records, and the series may have further members that aren't given here. A pair of members is compared in the methods that have both. The methods disagree on it if two put it in opposite orders, each by more than any stated margin, and it's otherwise too close to tell if one is within that margin. Signs are counted likewise. A percentage is null where the mean size is within the margin. Agreement between methods doesn't show that they're right.", "quantities": [{"quantity": "adsorption energy, in eV", "methods_and_checks": ["Plane-wave PAW DFT, with one adsorbate in a periodic slab's cell. A learned potential proposed the poses, r²SCAN+rVV10 relaxed the best, and the other functionals took its lowest structure, which they relaxed again on metals and left as it was elsewhere, so another form may be lower in them. Each value is for the lowest structure found in which the adsorbate stays whole, counted from the clean slab and the free adsorbate, and is negative for binding. A member that reacted in every start, or in effect in its lowest structure, is missing. Reactions weren't searched for and no barrier was calculated, so a member with no remark on a lower product may be only metastable too. Members can also differ in their cell, as each one's coverage shows, and unlike surfaces in their slab's thickness and in how fully they're ended."], "members": [{"member": "BuNH2", "note": "1.1 per nm²; hydrogen-bonded; its class is unchecked against measurements", "r²SCAN+rVV10": -0.57, "rev-vdW-DF2": -0.49, "vdW-DF2": -0.49}, {"member": "BuOH", "note": "1.1 per nm²; hydrogen-bonded; its class is unchecked against measurements", "r²SCAN+rVV10": -0.65, "rev-vdW-DF2": -0.54, "vdW-DF2": -0.5}, {"member": "BuSH", "note": "1.1 per nm²; no bond to the surface; its class is unchecked against measurements", "r²SCAN+rVV10": -0.61, "rev-vdW-DF2": -0.53, "vdW-DF2": -0.52}, {"member": "BuPO3H2", "note": "0.7 per nm²; hydrogen-bonded; its class is unchecked against measurements", "r²SCAN+rVV10": -1.01, "rev-vdW-DF2": -0.83, "vdW-DF2": -0.64}], "agreement": {"margin": 0.05, "all methods": {"on_each_member's_sign": {"agree": 4, "disagree": 0}, "on_each_pair's_order": {"agree": 3, "disagree": 0, "too_close_to_tell": 3}}, "rev-vdW-DF2 against r²SCAN+rVV10": {"on_each_member's_sign": {"agree": 4, "disagree": 0}, "on_each_pair's_order": {"agree": 3, "disagree": 0, "too_close_to_tell": 3}, "mean_difference": 0.112, "mean_absolute_difference_as_percent_of_the_mean_size": 15.8, "mean_absolute_difference_in_changes_between_members_as_percent_of_their_mean_size": 24.3}, "vdW-DF2 against r²SCAN+rVV10": {"on_each_member's_sign": {"agree": 4, "disagree": 0}, "on_each_pair's_order": {"agree": 3, "disagree": 0, "too_close_to_tell": 3}, "mean_difference": 0.172, "mean_absolute_difference_as_percent_of_the_mean_size": 24.3, "mean_absolute_difference_in_changes_between_members_as_percent_of_their_mean_size": 68.4}}}]}